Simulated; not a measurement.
{"property": "how strain changes a point defect's energies", "host": "bixbyite Y2O3", "formula": "Y2O3", "defect": "Zr on a site of Y paired with a vacancy of Y", "symbol": "Zr_Y–v_Y", "method": "Plane-wave PAW DFT, in a supercell of 160 sites with one k-point away from Γ, Gaussian smearing of 0.01 eV and no symmetry, at 0 K and without vibrations, dispersion or spin–orbit coupling. Each charge starts from its own lowest site, structure and spin, which a search of many sites, rebonded shapes and random moves had found in r²SCAN and HSE06, without strain and with an older build. HSE06 relaxed the atoms to 0.005 eV/Å without strain, and to 0.01 at each strain of the series. DD-r²SCAN and r²SCAN each moved the atoms again, without strain. Each method has its own lattice and elastic constants, and its cutoff's middle is 510 eV in HSE06, 570 eV in DD-r²SCAN and 570 eV in r²SCAN. DD-r²SCAN is a dielectric-dependent global hybrid on r²SCAN, whose 26.7% of exact exchange is the inverse of r²SCAN's optical permittivity. Each relaxed cell was searched for lower electronic states. A strained one starts from the unstrained structure and magnetic order, so another form may come lower under strain. Dipoles come from the stress less the perfect supercell's, averaged over the defect's own symmetry. Charged formation energies have Kumagai and Oba's correction, with r²SCAN's static permittivity and its slope in the strain. Their dipoles take the band edge's own slope, in place of the program's estimated offset.", "known_error": "Against measurements, and as a share of their mean size, HSE06 missed the volumes of 12 dopants in Si, Ge, GaAs and diamond by 20% on average, the pressure shifts of 16 levels in Si, Ge, GaAs and InP by 19%, and the traceless dipoles of 6 defects in Si and diamond by 26%, with every clear sign right. Most of those levels' shifts are largely the band's own. No other host was checked, and so no oxide or nitride.", "definitions": "Strain and stress are positive in tension. The conventional cell's a lies along x and its b in the plane of x and y, and tensors are listed as xx, yy, zz, yz, xz and xy. The elastic dipole is minus the formation energy's slope in the strain, with the atoms' chemical potentials fixed. The relaxation volume is that energy's slope in the pressure, where 1 Å³ is 6.24 meV/GPa. It's the crystal's change of volume at a fixed number of sites. An atom's listed neighbours are only its nearest, and may leave out bonds that are over about a tenth longer. So these volumes and the series leave out the new site that a vacancy's atom may take elsewhere, which its formation volume and enthalpy would include. A charged defect's values depend on where its electrons go, and have the Fermi level tied to the valence band's top unless they name the conduction band. Where a strain splits either edge, dipoles and slopes take its mean, while the series takes the highest valence state and the lowest conduction one. Under biaxial strain the crystal is a film on the named plane with a free face, and under uniaxial stress a bar along the named direction with free sides, both by linear elasticity. Slopes are for the printed orientation under each equivalent plane or direction. The series takes at each sign the one that lowers the energy most, as if the defect could turn. The values hold only for the printed form and its copies under the host's symmetry. Any form on an unlike site or along an unlike bond wasn't strained, though it can lie close in energy and have slopes of the other sign.", "notes": ["By the search it can also take the charge +1 and +2, at which it wasn't strained."], "host_crystal": {"space_group": "Ia-3", "a_b_c_Å": {"HSE06": [10.587, 10.587, 10.587], "DD-r²SCAN": [10.566, 10.566, 10.566], "r²SCAN": [10.609, 10.609, 10.609]}, "volume_per_atom_Å3": {"HSE06": 14.83, "DD-r²SCAN": 14.75, "r²SCAN": 14.93}, "bulk_modulus_GPa": {"HSE06": 149, "DD-r²SCAN": 156, "r²SCAN": 149}, "elastic_constants_in_HSE06_GPa": {"C11": 226, "C12": 110, "C44": 76}, "band_gap_eV": {"HSE06": 5.69, "DD-r²SCAN": 6.87, "r²SCAN": 4.67}, "gap_under_pressure_meV_per_GPa": {"HSE06": 28.9, "DD-r²SCAN": 29.2, "r²SCAN": 27.2}, "dipole_to_add_per_unit_charge_for_the_conduction_band_in_HSE06_eV": [4.3, 4.3, 4.3, 0.0, 0.0, 0.0]}, "states": [{"charge": -2, "net_spin_μB": 0, "structure_in_HSE06": {"point_group_within_0.1_Å": "1", "in_words": "One Zr has 6 O at 1.98 to 2.28 Å, and lies on a site of Y, which in the perfect crystal has 6 neighbours at a mean 2.28 Å. A site of Y, which in the perfect crystal has 6 neighbours at a mean 2.28 Å, is empty, with 6 O at 2.55 to 2.69 Å from its middle. The host's other largest moves are O by 0.47 Å, O by 0.37 Å, O by 0.37 Å and O by 0.34 Å.", "nearest_atoms_Å": ["Zr -1.31 0.01 1.15", "O -0.05 -1.45 0.69", "O -0.28 1.50 0.15", "O -0.26 0.91 2.77", "O -2.47 -0.96 2.70", "O -2.95 1.30 0.41", "O -2.61 -1.40 -0.09", "O 3.01 1.24 0.37", "O -0.40 -1.27 -2.67", "O 2.58 1.52 -2.87", "O 2.85 -1.74 -2.42"]}, "Bader_charges_and_volumes_in_HSE06": "Zr +2.67 e and 10.8 Å³; the perfect host's O -1.49 e and 16.2 Å³; the perfect host's Y +2.23 e and 12.8 Å³", "elastic_dipole_eV": {"HSE06": [4.4, 1.8, 3.6, -3.3, 2.3, -4.4], "DD-r²SCAN": [4.4, 1.7, 3.4, -3.7, 2.5, -4.8], "r²SCAN": [4.0, 1.5, 3.1, -3.4, 2.4, -4.4]}, "relaxation_volume_Å3": {"HSE06": 3.5, "DD-r²SCAN": 3.2, "r²SCAN": 3.1}, "relaxation_volume_with_the_Fermi_level_at_the_conduction_band_Å3": {"HSE06": -5.7, "DD-r²SCAN": -6.1, "r²SCAN": -5.6}, "slopes_of_the_formation_energy": {"meV_per_%_of_biaxial_strain": {"(0 0 1)": {"HSE06": -27, "DD-r²SCAN": -26, "r²SCAN": -23}, "(0 1 0)": {"HSE06": -63, "DD-r²SCAN": -61, "r²SCAN": -57}, "(1 0 0)": {"HSE06": -11, "DD-r²SCAN": -7, "r²SCAN": -6}}, "meV_per_%_of_strain_under_uniaxial_stress": {"[1 1 0]": {"HSE06": 42, "DD-r²SCAN": 46, "r²SCAN": 44}, "[1 -1 0]": {"HSE06": -64, "DD-r²SCAN": -67, "r²SCAN": -62}, "[1 0 -1]": {"HSE06": 2, "DD-r²SCAN": 6, "r²SCAN": 6}, "[1 0 1]": {"HSE06": -52, "DD-r²SCAN": -55, "r²SCAN": -51}, "[0 1 -1]": {"HSE06": -44, "DD-r²SCAN": -47, "r²SCAN": -43}, "[0 1 1]": {"HSE06": 35, "DD-r²SCAN": 41, "r²SCAN": 38}}}}], "agreement_of_the_methods": "Each of the defect's volumes and slopes has 3 methods. Of the 10 that aren't close to zero, they agree on every sign, and their range is a median 9% of the largest size.", "series_in_HSE06": {"hydrostatic_pressure": {"volume_change_%": [-1.5, 0.0, 1.5], "pressure_GPa": [2.31, 0.0, -2.16], "band_gap_eV": [5.75, 5.685, 5.621], "charge_-2": {"change_in_formation_energy_meV": [42, 0, -53], "mean_distance_from_Zr_to_its_4_nearest_O_Å": [2.079, 2.085, 2.092], "mean_distance_from_an_empty_site_of_Y_to_its_neighbours_Å": [2.592, 2.621, 2.65]}}, "biaxial_strain_on_(0 0 1)_unless_another_is_named": {"strain_%": [-2.0, -1.0, 0.0, 1.0, 2.0], "stress_GPa": [-4.82, -2.34, 0.0, 2.22, 4.31], "volume_change_per_unit_strain": 1.02, "band_gap_eV": [5.732, 5.714, 5.685, 5.617, 5.537], "rise_of_the_valence_top_beyond_its_mean_slope_meV": [33, 13, 0, 23, 56], "charge_-2": {"plane": ["(1 0 0)", "(1 0 0)", null, "(0 1 0)", "(0 1 0)"], "change_in_formation_energy_meV": [-107, -31, 0, -120, -286], "mean_distance_from_Zr_to_its_4_nearest_O_Å": [2.072, 2.079, 2.085, 2.088, 2.09], "mean_distance_from_an_empty_site_of_Y_to_its_neighbours_Å": [2.585, 2.603, 2.621, 2.644, 2.666]}}, "uniaxial_stress_along_[1 1 0]_unless_another_is_named": {"strain_%": [-1.0, 0.0, 1.0], "stress_GPa": [-1.86, 0.0, 1.8], "volume_change_per_unit_strain": 0.41, "band_gap_eV": [5.696, 5.685, 5.658], "rise_of_the_valence_top_beyond_its_mean_slope_meV": [5, 0, 8], "charge_-2": {"direction": ["[1 1 0]", null, "[1 -1 0]"], "change_in_formation_energy_meV": [-59, 0, -84], "mean_distance_from_Zr_to_its_4_nearest_O_Å": [2.083, 2.085, 2.086], "mean_distance_from_an_empty_site_of_Y_to_its_neighbours_Å": [2.615, 2.621, 2.63]}}}, "run_times": ["HSE06 relaxation and search for lower states of the perfect supercell, in the DFT code (160 atoms): 39 s on one H200.", "HSE06 relaxation and search for lower states, in the DFT code (159 atoms): 44 s on one H100.", "HSE06 relaxations and searches for lower states under strain of the perfect supercell, in the DFT code, 4 runs (160 atoms): 63 to 134 s each on one H200.", "HSE06 relaxations and searches for lower states under strain of the perfect supercell, in the DFT code (160 atoms): 123 s on one H100.", "HSE06 relaxations and searches for lower states under strain, in the DFT code (159 atoms): 262 s on one H100.", "DD-r²SCAN relaxation and search for lower states of the perfect supercell, in the DFT code (160 atoms): 51 s on one H200.", "DD-r²SCAN relaxation and search for lower states, in the DFT code (159 atoms): 61 s on one H100.", "r²SCAN relaxation and search for lower states of the perfect supercell, in the DFT code (160 atoms): 117 s on 16 vCPUs (AMD EPYC).", "r²SCAN relaxation and search for lower states, in the DFT code (159 atoms): 254 s on 16 vCPUs (AMD EPYC 9755)."]}